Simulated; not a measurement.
{"formula": "Ba5Ir2O9", "space_group": "P321", "property": "elastic stiffness", "method": {"name": "r²SCAN, from the stresses under strains of about 1% with the atoms relaxed, at 0 K", "program": "dft", "known_error": "In our tests of r²SCAN on semiconductors and insulators without moments, the bulk modulus was typically 6% from the measured one (167 crystals), and the shear modulus 4%, mostly too high (57)."}, "notes": ["The constants are the independent ones, in Voigt's notation, with x along a and y in the plane of a and b.", "The first three moduli are a polycrystal's, as Hill's means of Reuss's and Voigt's bounds, and they give the sound speeds and the Debye temperature. The hydrostatic bulk modulus is a single crystal's, in the limit of zero pressure. The minimum conductivity is Cahill's estimate of what vibrations alone would carry in the same solid fully disordered, at high temperature, and isn't the crystal's.", "An elastically stable crystal can still have unstable vibrations.", "The values leave out spin–orbit coupling."], "caution": "The crystal's structure or ground state is in some doubt; see the notes after the results.", "structure": {"cell": {"a": 10.173, "c": 8.882}, "sites": [["Ba", "1a", 0, 0, 0], ["Ba", "2d", "1/3", "2/3", 0.2463], ["Ba", "3e", 0.6342, 0, 0], ["Ba", "3f", 0.6717, 0, 0.5], ["Ba", "6g", 0.0335, 0.3371, 0.7351], ["Ir", "2c", 0, 0, 0.3598], ["Ir", "2d", "1/3", "2/3", 0.6052], ["Ir", "2d", "1/3", "2/3", 0.8854], ["O", "3f", 0.1596, 0, 0.5], ["O", "6g", 0.0076, 0.8402, 0.2272], ["O", "6g", 0.1604, 0.6503, 0.7455], ["O", "6g", 0.1802, 0.4966, 0.0182], ["O", "6g", 0.1816, 0.5028, 0.4724]], "relaxed_in": "r²SCAN", "starting_structure": "a guess, made by putting other elements into another crystal's structure, and relaxing or resizing it with learned potentials"}, "values": {"bulk_modulus_GPa": 85.2, "shear_modulus_GPa": 36.8, "young_modulus_GPa": 96.4, "poisson_ratio": 0.31, "elastically_stable": true, "elastic_constants_GPa": {"C11": 128, "C12": 56.4, "C13": 50.3, "C33": 212, "C44": 27.5, "C14": 0.8}, "density_g_per_cm3": 7.6, "hydrostatic_bulk_modulus_GPa": 83.5, "bulk_modulus_bounds_GPa": [83.5, 86.9], "shear_modulus_bounds_GPa": [34.7, 38.8], "universal_anisotropy_index": 0.64, "bulk_over_shear_modulus": 2.32, "young_moduli_along_x_y_z_GPa": [98.6, 98.6, 185], "linear_compressibilities_along_x_y_z_per_TPa": [4.76, 4.76, 2.45], "longitudinal_sound_speed_km_per_s": 4.2, "transverse_sound_speed_km_per_s": 2.2, "mean_sound_speed_km_per_s": 2.46, "debye_temperature_K": 287, "minimum_lattice_thermal_conductivity_W_per_m_K": 0.74}, "ground_state": {"method": "r²SCAN", "program": "dft", "energy_above_hull_meV_per_atom": 0, "magnetic_order": "none"}, "notes_on_the_results": {"notes": ["The remaining notes are on the crystal's structure and ground state.", "The ground state's band edges weren't searched for again with spin–orbit coupling, so its gap with that may be too wide.", "In r²SCAN, a gap as narrow as this crystal's is often half the real one, or less."]}, "run_times": {"this_property": ["r²SCAN relaxation in a fixed cell for the elastic constants, 5 runs (48 atoms, 392 k-points): from 13 min (5 steps) to 50 min (6 steps) on 16 vCPUs (AMD EPYC), summing to 3.1 h.", "r²SCAN single point for the elastic constants (48 atoms, 392 k-points): 4.4 min on 16 vCPUs (AMD EPYC).", "Together these used 50 vCPU-hours."]}}